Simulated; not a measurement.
{"formula": "LaPd3In2", "space_group": "Pnma", "property": "plasma frequency and Fermi velocity", "method": {"name": "r²SCAN", "program": "The DFT code and BoltzTraP2 26.3.1", "known_error": "In our tests on 28 metals, its plasma frequencies missed the measured ones by 13% in the median and were mostly too high, most of all in the magnets Fe and FeSn, at 1.7 and 2.6 times the measured."}, "notes": ["BoltzTraP2 interpolated the bands from 1365 irreducible k-points. The sums over the Fermi surface are at 300 K, without spin–orbit coupling. The plasma frequency is Drude's, unscreened. All electrons are taken to have one mean free path λ, which isn't calculated. Correlations that make electrons heavier are left out."], "values": {"plasma_frequency_eV": 3.18, "rms_fermi_velocity_1e5_m_per_s": 4.36, "resistivity_times_mean_free_path_1e-16_ohm_m2": 23.1, "lowest_plasma_frequency_eV": 2.29, "highest_plasma_frequency_eV": 4.18, "resistivity_times_mean_free_path_along_best_axis_1e-16_ohm_m2": 14.0, "resistivity_times_mean_free_path_along_worst_axis_1e-16_ohm_m2": 37.9}, "structure": {"cell": {"a": 10.329, "b": 4.677, "c": 10.012}, "sites": [["La", "4c", 0.2317, 0.25, 0.0578], ["Pd", "4c", 0.1171, 0.25, 0.3567], ["Pd", "4c", 0.2432, 0.25, 0.7647], ["Pd", "4c", 0.4757, 0.25, 0.6069], ["In", "4c", 0.0157, 0.25, 0.6185], ["In", "4c", 0.3947, 0.25, 0.3435]], "relaxed_in": "r²SCAN", "starting_structure": "a guess, made by putting other elements into another crystal's structure, and relaxing or resizing it with learned potentials"}, "ground_state": {"method": "r²SCAN", "program": "dft", "energy_above_hull_meV_per_atom": 0, "magnetic_order": "none"}, "notes_on_the_results": {"notes": ["The plasma frequency is 4.18 eV along b, 2.76 along a and 2.29 along c, with a root mean square of 3.18. On their own k-mesh, these sums have 0.41 states per eV and atom at the Fermi level.", "The resistivity times λ is 14.0 × 10⁻¹⁶ Ω m² along b, 31.2 along a and 37.9 along c, with a harmonic mean of 23.1."]}, "run_times": {"this_property": ["r²SCAN single point with band energies, 11 runs (24 atoms, 90 k-points): from 30 s (bands at 39 k-points) to 3.5 min (bands at 320 k-points) on 16 vCPUs, summing to 23 min.", "BoltzTraP2, band interpolation and Boltzmann transport, 5 runs (24 atoms, 12 bands): from 4 s (39 irreducible k-points) to 11 s (1,365 irreducible k-points) on 4 vCPUs (AMD EPYC), summing to 28 s.", "Together these used 6.1 vCPU-hours."]}}